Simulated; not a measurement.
{"series": "Local modes of B_Si–B_Si(-1) across hosts", "what_changes": "the host", "about": "These values are gathered from the members' own records, and the series may have further members that aren't given here. A pair of members is compared in the methods that have both. The methods disagree on it if two put it in opposite orders, each by more than any stated margin, and it's otherwise too close to tell if one is within that margin. Signs are counted likewise. A percentage is null where the mean size is within the margin. Agreement between methods doesn't show that they're right.", "quantities": [{"quantity": "the harmonic wavenumber of the highest local vibrational mode of the defect's light atoms and their neighbours, in cm⁻¹", "methods_and_checks": ["Plane-wave PAW DFT in VASP, by finite displacements, in cells of 64 to 224 sites. Each method relaxes the defect itself, on one fixed lattice. A mode counts as local only outside the host's phonon bands, so a defect with none may still vibrate faster than one whose mode lies in a gap between them. Another method's value is for the mode that is highest in r²SCAN, though it may not be that method's own highest. It's r²SCAN's value times their ratio, which may be from a smaller cell or fewer k-points. A small v is a vacancy. For modes of heavier atoms, r²SCAN passed a check against 45 measured lines in semiconductors, with none in an oxide. It found no mode for one. Its harmonic values of the rest were 2.0% off on average and 9% at worst, and its changes between defects in one host were 8% off, with the right sign in 269 of the 270 that were over 3%. HSE06 was about 2% off, and PBEsol and RPBE 3 to 4% too low."], "members": [{"member": "3C-SiC", "note": "In r²SCAN it lies in the gap between the host's phonon bands, from 644 to 743 cm⁻¹. It's mostly a motion of the atoms about the light ones.", "r²SCAN": 716.0, "HSE06": 721.0, "RPBE": 714.0}, {"member": "4H-SiC", "note": "In r²SCAN it lies in the gap between the host's phonon bands, from 627 to 740 cm⁻¹. It's mostly a motion of the atoms about the light ones.", "r²SCAN": 718.0, "HSE06": 725.0}, {"member": "α-quartz SiO₂", "note": "In r²SCAN it lies in the gap between the host's phonon bands, from 861 to 1062 cm⁻¹. The light atom with the largest share is B (33%), which is nearest to O at 1.43 Å and O at 1.44 Å.", "r²SCAN": 932.0, "HSE06": 952.0, "PBEsol": 895.0, "RPBE": 891.0}], "agreement": {"margin": 10.0, "all methods": {"on_each_member's_sign": {"agree": 3, "disagree": 0}, "on_each_pair's_order": {"agree": 2, "disagree": 0, "too_close_to_tell": 1}}, "HSE06 against r²SCAN": {"on_each_member's_sign": {"agree": 3, "disagree": 0}, "on_each_pair's_order": {"agree": 2, "disagree": 0, "too_close_to_tell": 1}, "mean_difference": 10.7, "mean_absolute_difference_as_percent_of_the_mean_size": 1.4, "mean_absolute_difference_in_changes_between_members_as_percent_of_their_mean_size": 6.9}, "RPBE against r²SCAN": {"on_each_member's_sign": {"agree": 2, "disagree": 0}, "on_each_pair's_order": {"agree": 1, "disagree": 0}, "mean_difference": -21.5, "mean_absolute_difference_as_percent_of_the_mean_size": 2.6, "mean_absolute_difference_in_changes_between_members_as_percent_of_their_mean_size": 18.1}}}]}